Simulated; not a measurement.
{"formula": "LaPdP", "space_group": "P6_3/mmc", "property": "orbital make-up of the electronic states", "method": {"name": "r²SCAN, with Löwdin's projections of the states", "program": "our DFT code", "known_error": "In our tests on 61 crystals, our DFT code and VASP agreed within 0.05 eV on a centre and 1 point on a share nine times in ten, but another choice of orbitals often changes a share by 10 to 60% of itself, and typically moves a centre by 0.1 eV, or by 0.3 for an early metal's d and 0.7 for a metal's p."}, "notes": ["Our DFT code projects the states on free atoms' orbitals, made orthogonal by Löwdin's method, and our own script averages over energy, so counts and shares are approximate.", "A shell's centre is the mean energy of the middle 80% of its filled states, over all its element's atoms, and its marks are the means around their 10% and 90% points. Its count includes its share of the bonds, so a formally empty shell has one too.", "Energies are from the Fermi level, and states are counted down to −12 eV, or −17 for La 5d and P 3p. A shell may have gaps between its marks, so its centre is a mean and needn't be a level. Weight in a distant band can pull a mark far out, and the centre too.", "Densities of states are of both spins, and are converged to about 5%, except beside narrow peaks and in dips. Those at the Fermi level are averaged over about 0.1 eV, so beside a steep edge they take in its tail.", "The rest of the states lies in shells that aren't named, such as most elements' outer s, or in no orbital, as between the atoms. Most metals' empty p shells aren't projected on, so their neighbours' counts and shares take in part of that weight.", "The d shell of La is wide enough to take in part of the neighbours' states, so its weight in the filled states and at the Fermi level can be too high.", "The f shell of La is empty in the free atom, so its count is mixed in from other states, and its weight in the filled states and at the Fermi level depends much on the projection.", "The remaining notes are on the crystal's structure and ground state.", "A crystal with this formula and space group has been made, but this one began from another, predicted structure, and needn't have the same arrangement of atoms."], "structure": {"cell": {"a": 4.28, "c": 15.986}, "sites": [["La", "2a", 0, 0, 0], ["La", "2b", 0, 0, 0.25], ["Pd", "4f", "1/3", "2/3", 0.1276], ["P", "4f", "1/3", "2/3", 0.6222]], "relaxed_in": "r²SCAN", "starting_structure": "a guess, made by putting other elements into another crystal's structure, and relaxing or resizing it with learned potentials"}, "values": {"filled_shells": {"La 5d": {"electrons_per_atom": 2.0, "centre_eV": -3.26, "lower_mark_eV": null, "upper_mark_eV": -1.1}, "La 4f": {"electrons_per_atom": 0.2, "centre_eV": -2.37, "lower_mark_eV": -5.3, "upper_mark_eV": -0.8}, "Pd 4d": {"electrons_per_atom": 9.2, "centre_eV": -3.79, "lower_mark_eV": -5.2, "upper_mark_eV": -2.0}, "P 3p": {"electrons_per_atom": 3.8, "centre_eV": -3.42, "lower_mark_eV": -5.5, "upper_mark_eV": -1.3}}, "states_at_the_fermi_level_per_eV_per_atom": 0.17, "mean_states_per_eV_per_atom_in_ranges_from_the_fermi_level": {"−1.5 to 0 eV": 0.36, "−0.3 to 0 eV": 0.075, "0 to 0.3 eV": 0.57, "0 to 1.5 eV": 0.49}, "shares_at_the_fermi_level_percent": {"La 5d": 55, "P 3p": 14, "Pd 4d": 7, "La 4f": 6, "the rest": 19}, "states_at_the_fermi_level_per_eV_per_atom_of_its_element": {"La 5d": 0.28, "La 4f": 0.029, "Pd 4d": 0.036, "P 3p": 0.071}}, "ground_state": {"method": "r²SCAN", "program": "our DFT code", "energy_above_hull_meV_per_atom": 0, "magnetic_order": "none"}, "notes_on_the_results": {"notes": ["Part of La 5d lies far down, among the s bands, which pull its lower mark down to −8.3 eV, so that isn't given as a value.", "Within 1.5 eV of the Fermi level the density of states, per eV and atom and averaged over about 0.1 eV, is highest (1.05) at −1.35 eV. Within 1.5 eV of the Fermi level it is lowest (0.063) at −0.20 eV."]}, "run_times": {"this_property": ["Our DFT code, r²SCAN single point with density of states (12 atoms, 300 k-points, 1,620-point k-mesh for the density of states): 21 s on 16 vCPUs (AMD EPYC)."]}}